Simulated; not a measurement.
{"subject": "Segregation of Al to the Σ3 (111)[1-10] symmetric tilt boundary of Ir (fcc)", "series": ["Guests at the Σ3 (111)[1-10] symmetric tilt boundary of Ir (fcc), in which the guest changes", "Al at the grain boundaries of Ir (fcc), in which the boundary changes", "Al at the Σ3 (111)[1-10] symmetric tilt boundary of fcc metals, in which the host changes"], "method": "Plane-wave PAW r²SCAN, at a cutoff of 570 eV, with no spin–orbit coupling, zero-point energy or entropy. The periodic cell has 144 sites and one guest for every 0.77 nm² of the boundary, 9.4 Å from its images. Its size is fixed, and its second boundary, whose atoms are held, is 13.3 Å away. The learned potential PET-MAD proposed forms at the boundary from 15 starts. r²SCAN relaxed 2 of those forms, mostly the likeliest to be lowest. The perfect crystal, in a cell of 108 sites, was searched likewise. The starts had the guest both on sites and in holes, and an atom that it replaces goes to the perfect crystal. A guest beside a vacancy wasn't tried, and a large one may lie lower there. Relaxations ran to 0.015 eV/Å, looser than the program's default, on 6 k-points with a Gaussian smearing of 0.25 eV. Each energy is a single point on 30 k-points, at a smearing of 0.15 eV, with a search for lower electronic states, extrapolated to no smearing. In those the program solves a few k-points and interpolates to the rest, which isn't its default, and the search's trials take a coarser mesh. The other cells' meshes are about as dense. The other methods are such single points on r²SCAN's lowest structures, scaled to their own volume of Ir: PBEsol (330 eV, lengths × 0.9959) and RPBE (330 eV, lengths × 1.011). Neighbours are an element's atoms up to 1.25 times as far as its nearest. A segregation energy is a form's energy less that of the guest's lowest form in the perfect crystal, so a negative one means that the boundary binds it. Whether the guest would dissolve or precipitate isn't tested.", "known_errors": "In our tests on 14 cases in metals, twice the area moved the lowest segregation energy by 0.04 eV on average (6% of the mean size, and at most 0.20 eV), and the change in the work of separation by 0.05 eV on average (5% of the mean size, and at most 0.39 eV). Harder searches on other potentials found a form over 0.05 eV lower, in the bulk or at the boundary, in none of 40 random cases, and on the faces in 1 of 40.", "lab_check": "This sort missed its lab check, of segregation energies in metals. Differences between guests' enthalpies in one metal were off by 0.43 eV, or 139% of their measured size. The median of three of our higher-energy boundaries stood for a polycrystal. Ours is the lowest site's energy at 0 K, while a measurement is made hot, and averages over many sites.", "clean_boundary": {"method": "r²SCAN", "crystal": "fcc", "sigma": 3, "disorientation_deg": 60.0, "excess_volume_A": 0.0, "work_of_separation_J_m2": 4.87, "roomiest_hole_radius_A": 1.93, "roomiest_hole_radius_in_the_bulk_A": 1.92, "repeat_in_coincidence_cells": 1, "found_by": "A search of 3,887 trials on interatomic potentials, ranked by the learned PET-MAD, varied the grains' slide, the boundary's number of atoms and its repeat, at the crystal's composition. r²SCAN relaxed the lowest candidates, and this is the lowest of those that ended soundly, or the simplest that ties with it."}, "in_the_perfect_crystal": [{"form": "in place of Ir", "r²SCAN": {"site_without_the_guest": {"neighbours": "12 Ir at a mean 2.72 Å", "Voronoi_volume_A3": 14.2}, "guest_to_neighbours_A": {"Ir": [2.71, 2.71, 2.71, 2.71, 2.71, 2.71, 2.71, 2.71, 2.71, 2.71, 2.71, 2.71]}, "guest_Voronoi_volume_A3": 14.1, "largest_move_of_the_host_A": 0.01, "guest_Bader_charge_e": 2.32}}], "at_the_boundary": [{"form": "in place of Ir, on the plane", "such_places_per_nm2": 15.62, "r²SCAN": {"site_without_the_guest": {"neighbours": "12 Ir at a mean 2.73 Å", "Voronoi_volume_A3": 14.3}, "guest_to_neighbours_A": {"Ir": [2.71, 2.71, 2.71, 2.71, 2.71, 2.71, 2.71, 2.71, 2.71, 2.71, 2.71, 2.71]}, "guest_Voronoi_volume_A3": 14.1, "largest_move_of_the_host_A": 0.02, "guest_Bader_charge_e": 2.31, "segregation_energy_eV": -0.15}}, {"form": "in place of Ir, 2.2 Å from the plane", "such_places_per_nm2": 31.24, "r²SCAN": {"site_without_the_guest": {"neighbours": "12 Ir at a mean 2.72 Å", "Voronoi_volume_A3": 14.2}, "guest_to_neighbours_A": {"Ir": [2.7, 2.7, 2.7, 2.7, 2.7, 2.7, 2.7, 2.7, 2.7, 2.72, 2.72, 2.72]}, "guest_Voronoi_volume_A3": 14.0, "largest_move_of_the_host_A": 0.02, "guest_Bader_charge_e": 2.33, "segregation_energy_eV": -0.14}}], "lowest_form": {"segregation_energy_eV": {"r²SCAN": -0.15, "PBEsol": -0.16, "RPBE": -0.14}, "agreement": "The methods agree on the sign. In r²SCAN, PBEsol and RPBE the boundary binds the guest. They span 0.02 eV, or 12% of the largest."}, "cohesion": {"method": "The cell is parted at the weakest cut that was found for the clean boundary (others may be as weak) by 13 Å of vacuum, with a dipole correction, and relaxed. The change in the work of separation is the guest's energy on the faces less that in its lowest form at the boundary (Rice and Wang's measure), so a positive one strengthens it and a negative one embrittles it. This is ideal brittle parting, with no plasticity, and it matters only as far as the guest gathers there. r²SCAN relaxed 2 of the potential's forms on the faces.", "lab_check": "This sort passed its lab check, of the sign of a guest's effect on cohesion in metals. Most of those measurements are loose, and the size of the change is unchecked.", "with_the_guest_in_its_lowest_form_on_or_just_under_either_face": {"form": "in place of Ir, 2.1 Å beneath the outermost plane of a face", "r²SCAN": {"site_without_the_guest": {"neighbours": "12 Ir at a mean 2.70 Å", "Voronoi_volume_A3": 14.0}, "guest_to_neighbours_A": {"Ir": [2.63, 2.63, 2.63, 2.7, 2.7, 2.7, 2.7, 2.7, 2.7, 2.73, 2.73, 2.73]}, "guest_Voronoi_volume_A3": 13.7, "largest_move_of_the_host_A": 0.03, "guest_Bader_charge_e": 2.35, "change_in_work_function_eV": -0.06, "segregation_energy_eV": -0.35}, "change_in_work_of_separation_eV_per_guest": {"r²SCAN": -0.21, "PBEsol": -0.26, "RPBE": -0.16}, "at_this_coverage": {"r²SCAN": {"J_m2": -0.04, "percent_of_the_clean_work": -0.9}}, "agreement": "The methods agree on the sign. In r²SCAN, PBEsol and RPBE it lowers the work of separation of the boundary. They span 0.10 eV, or 38% of the largest.", "on_another_form": "In PBEsol the change is that of another of r²SCAN's forms there, which lies lower in that method."}, "with_the_guest_left_where_that_cut_finds_it": {"form": "in place of Ir, in the outermost plane of a face", "r²SCAN": {"site_without_the_guest": {"neighbours": "9 Ir at a mean 2.70 Å"}, "guest_to_neighbours_A": {"Ir": [2.72, 2.72, 2.73, 2.73, 2.73, 2.73, 2.75, 2.75, 2.75]}, "largest_move_of_the_host_A": 0.03, "guest_Bader_charge_e": 2.02, "change_in_work_function_eV": -0.08, "segregation_energy_eV": -0.33}, "change_in_work_of_separation_eV_per_guest": {"r²SCAN": -0.18, "PBEsol": -0.26, "RPBE": -0.12}, "at_this_coverage": {"r²SCAN": {"J_m2": -0.04, "percent_of_the_clean_work": -0.8}}, "agreement": "The methods agree on the sign. In r²SCAN, PBEsol and RPBE it lowers the work of this parting, which isn't the easiest. They span 0.14 eV, or 54% of the largest."}}, "structure": {"about": "The lowest form at the boundary, relaxed in r²SCAN, in Å, from the guest outwards. The boundary is normal to z.", "cell": [[8.156, -4.709, 0.0], [8.156, 4.709, 0.0], [0.0, 0.0, 26.646]], "atoms": "Al 0.00 0.00 0.00; Ir 1.35 0.78 2.21; Ir 0.00 -1.56 2.21; Ir 0.00 -1.56 -2.21; Ir 1.35 0.78 -2.21; Ir -1.36 0.78 -2.21; Ir -1.36 0.78 2.21; Ir 2.71 -0.01 0.00; Ir 1.36 -2.34 0.00; Ir -2.71 -0.01 0.00; Ir -1.35 2.35 0.00; Ir 1.35 2.36 0.00; Ir -1.37 -2.35 0.00; Ir 2.71 -1.56 -2.22; Ir 2.71 -1.57 2.22; Ir 0.00 3.13 2.22; Ir -2.71 -1.57 2.22; Ir 0.00 3.13 -2.22; Ir -2.71 -1.56 -2.22; Ir 1.36 -0.78 4.43; Ir -1.36 -0.78 -4.43; Ir 1.36 -0.78 -4.43; Ir 0.00 1.57 -4.43; Ir -1.36 -0.78 4.43; Ir 0.00 1.57 4.43; Ir 1.35 -3.92 -2.22; Ir 4.07 0.79 -2.22; Ir 0.00 -4.71 0.00; Ir 4.08 2.36 0.00; Ir 4.07 0.79 2.23; Ir 4.08 -2.35 0.00; Ir 1.35 -3.92 2.23; Ir -1.36 -3.92 -2.23; Ir 2.72 3.14 -2.23; Ir 2.72 3.14 2.23; Ir -1.36 -3.92 2.23; Ir -2.72 3.14 2.23; Ir -4.08 0.79 2.23; Ir -4.08 0.79 -2.23; Ir -2.72 3.14 -2.23; Ir 5.44 0.00 0.00; Ir -5.44 0.00 0.00; Ir 2.72 1.58 4.45; Ir 0.00 -3.15 4.45; Ir 0.00 -3.15 -4.45; Ir 2.73 1.58 -4.45; Ir -2.73 1.57 -4.45; Ir -2.73 1.57 4.45; Ir 2.71 -3.14 -4.43; Ir 4.07 -0.78 -4.43; Ir 4.07 -0.78 4.43; Ir 2.71 -3.14 4.43; Ir -2.71 -3.14 -4.43; Ir 1.36 3.92 -4.43; Ir 1.36 3.92 4.43; Ir -2.72 -3.14 4.43; Ir -4.08 -0.78 -4.43; Ir -1.36 3.92 -4.43; Ir -1.36 3.92 4.43; Ir -4.08 -0.78 4.43; Ir 0.00 0.00 -6.65; Ir 0.00 0.00 6.65; Ir 1.36 -2.35 -6.66; Ir 2.72 0.00 -6.66; Ir 1.36 -2.35 6.66; Ir 2.72 0.00 6.66; Ir -1.36 -2.35 -6.66; Ir 1.36 2.36 -6.66; Ir -2.72 0.00 -6.66; Ir -1.36 2.36 -6.66; Ir -1.36 -2.35 6.66; Ir 1.36 2.36 6.66; Ir -2.72 0.00 6.66; Ir -1.36 2.35 6.66; Ir 0.00 -4.70 -6.65; Ir 4.07 2.35 -6.65; Ir 0.00 -4.70 6.65; Ir 4.07 2.35 6.65; Ir -4.08 2.35 -6.65; Ir -4.08 2.35 6.65; Ir 5.44 0.00 -6.66; Ir 5.44 0.00 6.66; Ir -5.44 0.00 -6.66; Ir -5.44 0.00 6.66; Ir 0.00 -1.57 -8.88; Ir -1.36 0.79 -8.88; Ir 1.36 0.79 -8.88; Ir 0.00 -1.57 8.88; Ir 1.36 0.79 8.88; Ir -1.36 0.79 8.88; Ir 2.72 -1.57 -8.88; Ir 2.72 -1.57 8.88; Ir -2.72 -1.57 -8.88; Ir 0.00 3.14 -8.88; Ir -2.72 -1.57 8.88; Ir 0.00 3.14 8.88; Ir 1.36 -3.92 -8.88; Ir 4.08 0.79 -8.88; Ir 1.36 -3.92 8.88; Ir -1.36 -3.92 -8.88; Ir 4.08 0.79 8.88; Ir -1.36 -3.92 8.88; Ir -4.08 0.79 -8.88; Ir -4.08 0.79 8.88; Ir 5.43 -1.57 -8.88; Ir 5.44 -1.57 8.88; Ir -5.44 -1.57 -8.88; Ir -5.44 -1.57 8.88; Ir 1.36 -0.78 -11.09; Ir -1.36 -0.78 -11.09; Ir 0.00 1.57 -11.09; Ir 1.36 -0.78 11.09; Ir -1.36 -0.78 11.09; Ir 0.00 1.57 11.09; Ir 0.00 -3.14 -11.09; Ir 2.72 1.57 -11.09; Ir -2.72 1.57 -11.09; Ir 0.00 -3.14 11.09; Ir 2.72 1.57 11.09; Ir -2.72 1.57 11.09; Ir 2.72 -3.14 -11.09; Ir 4.08 -0.78 -11.09; Ir 4.08 -0.78 11.09; Ir 2.72 -3.14 11.09; Ir -2.72 -3.14 -11.09; Ir -4.08 -0.78 -11.09; Ir -2.72 -3.14 11.09; Ir -4.08 -0.78 11.09; Ir 6.80 -0.78 -11.09; Ir 6.79 -0.78 11.09; Ir -6.80 -0.78 -11.09; Ir -6.80 -0.78 11.09; Ir 0.00 0.00 -13.32; Ir 1.36 -2.35 -13.32; Ir 2.72 0.00 -13.32; Ir -1.36 -2.35 -13.32; Ir 1.36 2.36 -13.32; Ir -2.72 0.00 -13.32; Ir -1.36 2.36 -13.32; Ir 4.08 -2.35 -13.32; Ir 0.00 -4.71 -13.32; Ir -4.08 -2.35 -13.32; Ir 5.44 0.00 -13.32; Ir -5.44 0.00 -13.32"}, "run_times": ["relaxations with the learned potential PET-MAD, which propose the guest's sites, 3 runs (108 to 144 atoms): 101 to 131 s each on 16 vCPUs (AMD EPYC, Intel Xeon).", "r²SCAN relaxation, 3 runs (108 to 109 atoms): 135 to 451 s each on 8 vCPUs (AMD EPYC).", "r²SCAN single point, with a search for lower electronic states, in the DFT code, 5 runs (108 to 144 atoms): 302 to 1,746 s each on 16 vCPUs (AMD EPYC).", "PBEsol stresses of the perfect crystal, for its lattice, in the DFT code (1 atoms): 5 s on 16 vCPUs (AMD EPYC).", "PBEsol single point, with a search for lower electronic states, in the DFT code, 2 runs (108 atoms): 139 to 180 s each on 8 vCPUs (AMD EPYC).", "RPBE stresses of the perfect crystal, for its lattice, in the DFT code (1 atoms): 5 s on 16 vCPUs (AMD EPYC).", "RPBE single point, with a search for lower electronic states, in the DFT code, 2 runs (108 atoms): 145 to 211 s each on 8 vCPUs (AMD EPYC).", "r²SCAN relaxation, 5 runs (144 atoms): 202 to 331 s each on 16 vCPUs (AMD EPYC).", "PBEsol single point, with a search for lower electronic states, in the DFT code, 5 runs (144 atoms): 24 to 39 s each on one H200.", "RPBE single point, with a search for lower electronic states, in the DFT code, 5 runs (144 atoms): 25 to 38 s each on one H200.", "r²SCAN relaxation, 3 runs (144 atoms): 17 to 21 s each on one H200.", "r²SCAN single point, with a search for lower electronic states, in the DFT code, 3 runs (144 atoms): 110 to 123 s each on one H200."]}